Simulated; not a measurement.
{"material": "Pca2₁ ZrO₂(100) on Fd-3m Gd₂Ti₂O₇(100)", "family": "junctions of semiconductors and insulators", "design": {"substrate": "Gd2Ti2O7", "film": "ZrO2 Pca2_1", "fit": 1}, "method": "One abrupt interface between two stoichiometric slabs in vacuum, at 0 K, with the film strained to the substrate. Indices are on the axes of each space group's standard setting. Each crystal was relaxed beforehand in r²SCAN+rVV10 in VASP. The learned potential PET-MAD ranked its faces and endings, and with D3 chose the arrangement, and but for magnetic metals and some other magnets set the film's thinning and inner displacements and each slab's far face, which DFT holds as they are. r²SCAN+rVV10 in our DFT code (PAW, 480 eV, dipole correction) relaxed up to 6 Å on each side of the interface, and the same atoms of each slab alone, for up to three pairs of endings. The values are those of the pair with the highest work of separation less the cost of its two cuts, which is the potential's. That pair's bare substrate is then looked up in a table, made once beforehand, of the slabs that this library's calculations relaxed for the same cut of that face. The lowest in the same cell and on the same k-mesh is taken, unless one on another mesh, or in a smaller cell that tiles this one, is clearly lower. Any with more paired anions is passed over. The table's slab is run as it stands, in this cell and on this k-mesh, and here it's 0.11 J/m² lower than the search's own. So the work of separation, the substrate's bare levels and the dipole are that slab's. The bare film is the search's own, and may not be its lowest. The field that carries the joined cell's band edges to the interface is still fitted with the search's own slab. Band edges are those of the unstrained bulk crystals in HSE06, plus any spin–orbit shift, lined up by the atoms' potentials in each slab's middle, and followed to the interface along any field there. The spin–orbit shifts of Gd₂Ti₂O₇ and ZrO₂ are from r²SCAN in VASP.", "check_against_measurements": {"summary": "The valence offsets were compared with published measurements on 103 pairs, whatever face was measured, and the conduction offsets on 40, many of them derived from measured gaps. They were 0.91 and 0.93 eV off (root mean square). Half of the valence offsets were within 0.38 eV, but 19 missed by over 1 eV, and the worst by 3.9 eV. Sorted afterwards, those with a face that is said to be made neutral by a partly filled plane, or with a warning of a field, did no better than predicting no change, and those with a gap of over 6 eV were about 1.2 eV off. The work and the dipole are unchecked. About a fifth of the library was added after this comparison: most of its magnets, ordered alloys and semimetals, every crystal of over 24 atoms, and those with Pr, Nd or a noble gas.", "properties": {"valence offset": {"bar": "missed, with a mean error in a change of 0.92 eV, against a bar of 0.35 and 1.76 for predicting no change", "least_change_taken_as_resolved": "0.95 eV"}, "conduction offset": {"bar": "missed, with a mean error in a change of 0.70 eV, against a bar of 0.35 and 1.42 for predicting no change", "least_change_taken_as_resolved": "0.95 eV"}}}, "known_limit": "Where our DFT code holds a lanthanide's 4f shell in the core, it uses pslibrary's PAW files with an added f projector. That projector was set by agreement with VASP, so a repeat in VASP isn't wholly independent. Our DFT code often warns that a k-mesh, which is shifted off Γ, lacks the crystal's symmetry. For 107 bulk crystals with that warning, the HSE06 gaps were within 0.1 eV of VASP's. Its effect on the slabs is untested.", "warnings": ["The 4f electrons of Gd are held in the core, as for a trivalent atom, by pslibrary's PAW files with an added f projector that was set by agreement with VASP.", "Nothing tests how far the two crystals would react in time, or whether this interface could be grown. Other faces, endings or oxygen contents can give very different values."], "caution": "Some of these results are doubtful; see the notes after them.", "substrate": {"formula": "Gd2Ti2O7", "space_group": "Fd-3m", "lattice_lengths_A": [10.132, 10.132, 10.132], "face": "(100)", "cells_in_the_ending": 1, "outer_planes_before_relaxing": "O₂, GdTi at 1.3 Å, O at 2.1 Å, O₃ at 2.5 Å (the cut goes through a plane of O₅, and leaves it partly filled, with O₂)", "on_the_relaxed_bare_face": "each element's outermost atom lies at a depth of 0.0 Å for O, 1.2 Å for Gd and 1.3 Å for Ti", "hse06_gap_eV": 4.49, "r2scan_rvv10_gap_without_spin_orbit_coupling_eV": 3.29, "spin_orbit_coupling_included": true, "bare_ionisation_energy_eV": 7.25, "bare_electron_affinity_eV": 2.76}, "film": {"formula": "ZrO2", "space_group": "Pca2_1", "lattice_lengths_A": [5.272, 5.064, 5.085], "face": "(100)", "cells_in_the_ending": 1, "outer_planes_before_relaxing": "O, O at 0.5 Å, Zr at 1.1 Å, Zr at 1.4 Å (the cut goes through a plane of O₂, and leaves it partly filled, with O)", "on_the_relaxed_bare_face": "each element's outermost atom lies at a depth of 0.0 Å for O and 0.9 Å for Zr", "note": "The lattice lengths are the unstrained crystal's, and the bare levels the strained film's.", "hse06_gap_eV": 5.5, "r2scan_rvv10_gap_without_spin_orbit_coupling_eV": 4.39, "spin_orbit_coupling_included": true, "bare_ionisation_energy_eV": 8.52, "bare_electron_affinity_eV": 3.02}, "fit": "2 cells of ZrO₂(100) on 1 of Gd₂Ti₂O₇(100), with [01-1] along [011], in 51.3 Å² and 172 atoms; the film is strained by +0.0% and −0.4% in the plane and +0.3% along its normal", "values": {"valence_offset_eV": 0.92, "conduction_offset_eV": 1.93, "work_of_separation_J_per_m2": 1.84, "shortest_distance_across_A": 1.98, "interface_dipole_eV": 2.19, "alignment": "staggered (type II), with the lower conduction edge in Gd₂Ti₂O₇ and the higher valence edge in ZrO₂"}, "standard_errors": {}, "definitions": {"valence_offset_eV": "The film's valence edge less the substrate's.", "conduction_offset_eV": "The film's conduction edge less the substrate's.", "work_of_separation_J_per_m2": "The energy to part the interface into two relaxed slabs, with the film still strained.", "shortest_distance_across_A": "The shortest distance between an atom of the substrate and one of the film.", "interface_dipole_eV": "How far joining raises the film's levels against the substrate's, from where a common vacuum level puts them."}, "search": ["the learned potential PET-MAD, with D3's dispersion, relaxed 96 placings of 2 pairs of endings, and has a work of separation of 2.04 J/m² for this one, against its own bare slabs", "Gd₂Ti₂O₇ ends, before relaxing and in one cell of its face, in O₂, GdTi at 1.3 Å, O at 2.1 Å, O₃ at 2.5 Å (the cut goes through a plane of O₅, and leaves it partly filled, with O₂)", "ZrO₂ ends, before relaxing and in one cell of its face, in O, O at 0.5 Å, Zr at 1.1 Å, Zr at 1.4 Å (the cut goes through a plane of O₂, and leaves it partly filled, with O)", "the potential has no spin, and was given Y in place of Gd"], "other_endings": ["with Gd₂Ti₂O₇ ending in O, GdTi at 1.3 Å, O at 2.1 Å, O₄ at 2.5 Å (the cut goes through a plane of O₅, and leaves it partly filled, with O), the search's own cells rank 0.18 J/m² behind in the same DFT, and that pair was taken no further"], "bonding": "shortest distance across 1.98 Å (O–Ti, the film's atom first); contacts within 1.17 times their covalent radii and 0.7 Å of both atoms' shortest: O–Ti 1.9 per nm² at 1.98 Å, Zr–O 7.8 per nm² at 2.18–2.35 Å, O–Gd 3.9 per nm² at 2.29–2.38 Å", "structure": {"cell_A": [[7.165, 0.0, 0.0], [0.0, 7.165, 0.0], [0.0, 0.0, 53.76]], "symbols": "O O Gd Ti O O O O O Gd Gd Ti Ti O O O O O O O Gd Gd Ti Ti O O O O O O O Gd Gd Ti Ti O O O O O O O Gd Gd Ti Ti O O O O O O O Gd Gd Ti Ti O O O O O O O Gd Gd Ti Ti O O O O O O O Gd Gd Ti Ti O O O O O Gd Ti O O O O Zr Zr O O O O Zr Zr O O O O Zr Zr O O O O Zr Zr O O O O Zr Zr O O O O Zr Zr O O O O Zr Zr O O O O Zr Zr O O O O Zr Zr O O O O Zr Zr O O O O Zr Zr O O O O Zr Zr O O O O Zr Zr O O O O Zr Zr O O", "substrate_atoms": 88, "positions_from_the_learned_potential_A": [[5.03, 2.01, 6.56], [5.03, 5.14, 6.55], [5.48, 7.16, 7.47], [4.95, 3.58, 7.46], [3.42, 3.58, 8.59], [3.85, 7.16, 8.8], [5.86, 4.88, 8.87], [5.86, 2.29, 8.87], [7.14, 7.16, 9.3], [3.68, 1.8, 9.97], [3.68, 5.37, 9.97], [6.97, 5.42, 10.15], [6.97, 1.73, 10.15], [0.04, 3.58, 10.93], [3.62, 3.58, 11.33], [1.58, 5.69, 11.09], [5.63, 1.47, 11.34], [1.58, 1.48, 11.09], [5.63, 5.7, 11.34], [3.61, 7.16, 11.85], [1.78, 3.58, 12.46], [5.35, 3.58, 12.58], [5.39, 0.0, 12.68], [1.89, 0.0, 12.44], [0.0, 0.0, 13.33], [-0.0, 3.58, 13.79], [2.12, 1.46, 13.79], [5.04, 5.7, 13.79], [2.12, 5.7, 13.79], [5.04, 1.46, 13.79], [3.58, 3.58, 14.26], [-0.0, 5.37, 15.06], [-0.0, 1.79, 15.06], [3.58, 1.79, 15.06], [3.58, 5.37, 15.06], [3.58, -0.0, 15.86], [0.0, 0.0, 16.33], [5.04, 2.12, 16.33], [2.12, 5.04, 16.33], [5.04, 5.04, 16.33], [2.12, 2.12, 16.33], [-0.0, 3.58, 16.8], [5.37, -0.0, 17.59], [1.79, -0.0, 17.59], [1.79, 3.58, 17.59], [5.37, 3.58, 17.59], [3.58, 3.58, 18.39], [3.58, -0.0, 18.86], [5.7, 5.04, 18.86], [1.46, 2.12, 18.86], [5.7, 2.12, 18.86], [1.46, 5.04, 18.86], [0.0, 0.0, 19.33], [3.58, 1.79, 20.13], [3.58, 5.37, 20.13], [-0.0, 5.37, 20.13], [-0.0, 1.79, 20.13], [-0.0, 3.58, 20.93], [3.58, 3.58, 21.39], [1.46, 5.7, 21.39], [5.7, 1.46, 21.39], [1.46, 1.46, 21.39], [5.7, 5.7, 21.39], [3.58, 7.16, 21.86], [1.75, 3.58, 22.59], [5.37, 3.6, 22.73], [5.47, 0.02, 22.74], [1.81, 7.16, 22.5], [0.03, 7.16, 23.34], [0.04, 3.59, 23.84], [2.06, 1.49, 23.84], [5.15, 5.68, 24.09], [2.07, 5.68, 23.86], [5.15, 1.49, 24.08], [3.64, 3.59, 24.31], [0.11, 5.4, 25.2], [0.12, 1.79, 25.21], [3.4, 1.75, 25.03], [3.41, 5.42, 25.04], [3.59, 0.01, 25.79], [0.29, 0.0, 26.35], [2.28, 4.94, 26.4], [2.26, 2.26, 26.34], [7.14, 3.59, 26.58], [2.06, 0.0, 27.71], [1.44, 3.59, 27.77], [1.95, 2.05, 28.75], [1.97, 5.14, 28.85], [5.63, 1.78, 47.21], [5.7, 5.51, 47.03], [3.79, 5.42, 46.26], [0.31, 5.41, 46.1], [4.22, 3.69, 45.4], [3.91, 7.12, 45.14], [2.13, 5.32, 44.61], [6.08, 5.52, 44.28], [5.66, 3.56, 43.65], [5.58, 0.08, 43.37], [3.95, 4.19, 42.77], [0.13, 3.73, 42.35], [5.5, 1.95, 42.03], [5.76, 6.03, 41.56], [3.76, 5.45, 41.02], [0.3, 5.33, 40.7], [4.47, 3.74, 40.16], [3.96, 7.05, 39.63], [2.17, 5.26, 39.44], [6.26, 5.54, 38.92], [5.67, 3.54, 38.38], [5.55, 0.07, 38.05], [3.97, 4.24, 37.51], [0.11, 3.74, 36.99], [5.49, 1.95, 36.79], [5.76, 6.03, 36.28], [3.76, 5.45, 35.73], [0.3, 5.33, 35.41], [4.47, 3.74, 34.87], [3.98, 7.05, 34.38], [2.18, 5.27, 34.15], [6.23, 5.52, 33.62], [5.68, 3.55, 33.04], [5.57, 0.06, 32.7], [3.95, 4.08, 32.16], [0.18, 3.67, 31.81], [5.57, 1.86, 31.25], [5.66, 5.82, 30.95], [3.74, 5.4, 30.32], [0.32, 5.34, 30.25], [4.17, 3.66, 29.44], [3.8, 0.03, 29.15], [2.05, 5.36, 47.21], [2.12, 1.93, 47.03], [0.21, 1.84, 46.26], [3.89, 1.82, 46.1], [0.63, 0.11, 45.4], [0.32, 3.54, 45.14], [5.71, 1.74, 44.61], [2.5, 1.93, 44.28], [2.08, 7.14, 43.65], [2.0, 3.67, 43.37], [0.37, 0.6, 42.77], [3.71, 0.15, 42.35], [1.91, 5.53, 42.03], [2.18, 2.45, 41.56], [0.18, 1.87, 41.02], [3.88, 1.74, 40.7], [0.89, 0.16, 40.16], [0.38, 3.46, 39.63], [5.75, 1.67, 39.44], [2.68, 1.95, 38.92], [2.09, 7.12, 38.38], [1.97, 3.66, 38.05], [0.39, 0.66, 37.51], [3.7, 0.16, 36.99], [1.91, 5.53, 36.79], [2.18, 2.45, 36.28], [0.18, 1.87, 35.73], [3.88, 1.74, 35.41], [0.89, 0.16, 34.87], [0.38, 3.48, 34.4], [5.75, 1.69, 34.05], [2.62, 1.93, 33.72], [2.11, 7.13, 33.08], [1.99, 3.65, 32.84], [0.38, 0.47, 32.12], [3.72, 0.12, 31.79], [1.95, 5.49, 31.49], [2.17, 2.24, 31.23], [0.37, 1.85, 30.35], [3.8, 1.82, 30.16], [0.38, 0.05, 29.39], [0.03, 3.59, 29.19]], "relaxed_positions_A": [[5.03, 2.01, 6.56], [5.03, 5.14, 6.55], [5.48, 7.16, 7.47], [4.95, 3.58, 7.46], [3.42, 3.58, 8.59], [3.85, 7.16, 8.8], [5.86, 4.88, 8.87], [5.86, 2.29, 8.87], [7.14, 7.16, 9.3], [3.68, 1.8, 9.97], [3.68, 5.37, 9.97], [6.97, 5.42, 10.15], [6.97, 1.73, 10.15], [0.04, 3.58, 10.93], [3.62, 3.58, 11.33], [1.58, 5.69, 11.09], [5.63, 1.47, 11.34], [1.58, 1.48, 11.09], [5.63, 5.7, 11.34], [3.61, 7.16, 11.85], [1.78, 3.58, 12.46], [5.35, 3.58, 12.58], [5.39, 0.0, 12.68], [1.89, 0.0, 12.44], [0.0, 0.0, 13.33], [0.0, 3.58, 13.79], [2.12, 1.46, 13.79], [5.04, 5.7, 13.79], [2.12, 5.7, 13.79], [5.04, 1.46, 13.79], [3.58, 3.58, 14.26], [0.0, 5.37, 15.06], [0.0, 1.79, 15.06], [3.58, 1.79, 15.06], [3.58, 5.37, 15.06], [3.58, 0.0, 15.86], [0.0, 0.0, 16.33], [5.04, 2.12, 16.33], [2.12, 5.04, 16.33], [5.04, 5.04, 16.33], [2.12, 2.12, 16.33], [0.0, 3.58, 16.8], [5.37, 0.0, 17.59], [1.79, 0.0, 17.59], [1.79, 3.58, 17.59], [5.37, 3.58, 17.59], [3.58, 3.58, 18.39], [3.58, 0.0, 18.86], [5.7, 5.04, 18.86], [1.46, 2.12, 18.86], [5.7, 2.12, 18.86], [1.46, 5.04, 18.86], [0.0, 0.0, 19.33], [3.58, 1.79, 20.13], [3.58, 5.37, 20.13], [0.0, 5.37, 20.13], [0.0, 1.79, 20.13], [0.0, 3.58, 20.93], [3.58, 3.58, 21.39], [1.46, 5.7, 21.39], [5.7, 1.46, 21.39], [1.46, 1.46, 21.39], [5.7, 5.7, 21.39], [3.58, 7.16, 21.86], [1.75, 3.58, 22.61], [5.37, 3.59, 22.74], [5.44, 0.01, 22.76], [1.8, 7.16, 22.53], [0.02, 7.16, 23.34], [0.03, 3.59, 23.89], [2.06, 1.47, 23.87], [5.13, 5.69, 24.08], [2.06, 5.7, 23.88], [5.13, 1.48, 24.07], [3.61, 3.59, 24.34], [0.1, 5.39, 25.26], [0.11, 1.78, 25.26], [3.39, 1.75, 25.07], [3.39, 5.42, 25.08], [3.59, 0.0, 25.8], [0.27, 0.0, 26.44], [2.27, 4.95, 26.43], [2.27, 2.24, 26.38], [7.16, 3.59, 26.65], [2.09, -0.0, 27.77], [1.45, 3.59, 27.86], [1.99, 2.06, 28.82], [2.01, 5.12, 28.92], [5.68, 1.79, 47.29], [5.75, 5.52, 47.11], [3.84, 5.43, 46.34], [0.36, 5.41, 46.18], [4.27, 3.7, 45.48], [3.96, 7.13, 45.22], [2.18, 5.33, 44.69], [6.13, 5.52, 44.36], [5.71, 3.57, 43.74], [5.63, 0.09, 43.45], [4.0, 4.2, 42.85], [0.18, 3.74, 42.44], [5.55, 1.96, 42.11], [5.81, 6.04, 41.65], [3.81, 5.46, 41.1], [0.35, 5.33, 40.78], [4.52, 3.75, 40.24], [4.01, 7.06, 39.72], [2.22, 5.27, 39.52], [6.31, 5.54, 39.0], [5.72, 3.54, 38.46], [5.6, 0.08, 38.13], [4.02, 4.25, 37.59], [0.16, 3.75, 37.07], [5.54, 1.96, 36.88], [5.81, 6.04, 36.36], [3.81, 5.46, 35.81], [0.35, 5.33, 35.49], [4.52, 3.75, 34.95], [4.03, 7.06, 34.46], [2.23, 5.28, 34.23], [6.28, 5.53, 33.7], [5.72, 3.57, 33.13], [5.61, 0.07, 32.78], [4.0, 4.07, 32.23], [0.22, 3.67, 31.88], [5.62, 1.84, 31.31], [5.71, 5.83, 31.03], [3.79, 5.4, 30.4], [0.37, 5.34, 30.35], [4.23, 3.66, 29.52], [3.85, 0.04, 29.23], [2.1, 5.37, 47.29], [2.17, 1.93, 47.11], [0.26, 1.85, 46.34], [3.94, 1.83, 46.18], [0.68, 0.12, 45.48], [0.37, 3.55, 45.22], [5.76, 1.75, 44.69], [2.55, 1.94, 44.36], [2.13, 7.15, 43.74], [2.05, 3.68, 43.45], [0.42, 0.61, 42.85], [3.76, 0.16, 42.44], [1.96, 5.54, 42.11], [2.23, 2.46, 41.65], [0.23, 1.87, 41.1], [3.93, 1.75, 40.78], [0.94, 0.17, 40.24], [0.43, 3.47, 39.72], [5.8, 1.68, 39.52], [2.73, 1.96, 39.0], [2.14, 7.13, 38.46], [2.02, 3.66, 38.13], [0.44, 0.67, 37.59], [3.75, 0.16, 37.07], [1.96, 5.54, 36.88], [2.23, 2.46, 36.36], [0.23, 1.87, 35.81], [3.93, 1.75, 35.49], [0.94, 0.17, 34.95], [0.43, 3.49, 34.47], [5.8, 1.7, 34.12], [2.67, 1.93, 33.8], [2.16, 7.13, 33.17], [2.03, 3.65, 32.93], [0.43, 0.46, 32.19], [3.77, 0.12, 31.86], [2.0, 5.48, 31.57], [2.21, 2.25, 31.31], [0.41, 1.84, 30.45], [3.85, 1.83, 30.24], [0.44, 0.05, 29.47], [0.06, 3.59, 29.26]], "largest_force_eV_per_A": 0.021}, "notes_on_the_results": {"warnings": ["Gd₂Ti₂O₇'s bare levels, and so the dipole, are those of its partly filled plane, and may be far from a real surface's. So may the line-up, where the crystals hardly bond.", "ZrO₂'s bare levels, and so the dipole, are those of its partly filled plane, and may be far from a real surface's. So may the line-up, where the crystals hardly bond.", "Alone, the slab of Gd₂Ti₂O₇ has rearranged, moving an atom of O by 2.4 Å. Its bare levels are that slab's, and the work is measured against it.", "The method joins the film to the table's slab again only where under 0.5 J/m² of work is left, so this joined cell is the search's own, and may not be the lowest. A lower one would have a higher work, and could have another line-up and dipole.", "The comparison with measurements had each search's own bare slabs and joined cell, so it doesn't test a work that is found this way."]}, "run_times": ["structure search with the learned potential PET-MAD and D3 (172 atoms): 804 s on 16 vCPUs (AMD EPYC).", "r²SCAN+rVV10 potentials and edges of a bulk crystal in our DFT code (22 atoms): 9 s on 16 vCPUs (AMD EPYC).", "HSE06 band edges of a bulk crystal in our DFT code (22 atoms): 91 s on 60 vCPUs (AMD EPYC).", "r²SCAN+rVV10 potentials and edges of a bulk crystal in our DFT code (12 atoms): 8 s on 16 vCPUs (Intel Xeon).", "HSE06 band edges of a bulk crystal in our DFT code (12 atoms): 8 s on 16 vCPUs (AMD EPYC).", "r²SCAN+rVV10 relaxation of a slab in our DFT code, 4 runs (88 to 172 atoms): 155 to 2,971 s each on 16 vCPUs (AMD EPYC, Intel Xeon).", "r²SCAN+rVV10 single point of a slab in our DFT code, 4 runs (88 to 172 atoms): 164 to 1,434 s each on 16 vCPUs (AMD EPYC).", "r²SCAN+rVV10 relaxation of a slab in our DFT code (84 atoms): 37 s on 16 vCPUs (AMD EPYC).", "r²SCAN+rVV10 single point of a slab in our DFT code (84 atoms): 75 s on 16 vCPUs (AMD EPYC).", "r²SCAN+rVV10 single point of the table's slab in our DFT code (88 atoms): 288 s on 16 vCPUs (AMD EPYC).", "HSE06 band edges of Gd₂Ti₂O₇, at listed points and over the zone, in our DFT code (22 atoms): 23 s on 16 vCPUs (AMD EPYC).", "HSE06 band edges of ZrO₂, at listed points and over the zone, in our DFT code (12 atoms): 14 s on 16 vCPUs (AMD EPYC)."]}